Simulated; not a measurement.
{"material": "R3c ZnSnO₃(11-20) on F-43m AlP(110)", "family": "junctions of semiconductors and insulators", "design": {"substrate": "AlP", "film": "ZnSnO3", "fit": 1}, "method": "One abrupt interface between two stoichiometric slabs in vacuum, at 0 K, with the film strained to the substrate. Indices are on the axes of each space group's standard setting. Each crystal was relaxed beforehand in r²SCAN+rVV10 in VASP. The learned potential PET-MAD ranked its faces and endings, and with D3 chose the arrangement, and but for magnetic metals and some other magnets set the film's thinning and inner displacements and each slab's far face, which DFT holds as they are. r²SCAN+rVV10 in our DFT code (PAW, 480 eV, dipole correction) relaxed up to 6 Å on each side of the interface, and the same atoms of each slab alone, for up to three pairs of endings. The values are those of the pair with the highest work of separation less the cost of its two cuts, which is the potential's less what the bare slabs gain in DFT. Band edges are those of the unstrained bulk crystals in HSE06, plus any spin–orbit shift from r²SCAN in VASP, lined up by the atoms' potentials in each slab's middle, and followed to the interface along any field there.", "check_against_measurements": {"summary": "The valence offsets were compared with published measurements on 103 pairs, whatever face was measured, and the conduction offsets on 40, many of them derived from measured gaps. They were 0.91 and 0.93 eV off (root mean square). Half of the valence offsets were within 0.38 eV, but 19 missed by over 1 eV, and the worst by 3.9 eV. Sorted afterwards, those with a face that is said to be made neutral by a partly filled plane, or with a warning of a field, did no better than predicting no change, and those with a gap of over 6 eV were about 1.2 eV off. The work and the dipole are unchecked. About a fifth of the library was added after this comparison: most of its magnets, ordered alloys and semimetals, every crystal of over 24 atoms, and those with Pr, Nd or a noble gas.", "properties": {"valence offset": {"bar": "missed, with a mean error in a change of 0.92 eV, against a bar of 0.35 and 1.76 for predicting no change", "least_change_taken_as_resolved": "0.95 eV"}, "conduction offset": {"bar": "missed, with a mean error in a change of 0.70 eV, against a bar of 0.35 and 1.42 for predicting no change", "least_change_taken_as_resolved": "0.95 eV"}}}, "known_limit": "Our DFT code often warns that a k-mesh, which is shifted off Γ, lacks the crystal's symmetry. For 107 bulk crystals with that warning, the HSE06 gaps were within 0.1 eV of VASP's. Its effect on the slabs is untested.", "warnings": ["Nothing tests how far the two crystals would react in time, or whether this interface could be grown. Other faces, endings or oxygen contents can give very different values."], "caution": "Some of these results are doubtful; see the notes after them.", "substrate": {"formula": "AlP", "space_group": "F-43m", "lattice_lengths_A": [5.464, 5.464, 5.464], "face": "(110)", "cells_in_the_ending": 1, "outer_planes_before_relaxing": "AlP, AlP at 1.9 Å", "on_the_relaxed_bare_face": "each element's outermost atom lies at a depth of 0.0 Å for P and 0.6 Å for Al", "hse06_gap_eV": 2.27, "r2scan_rvv10_gap_without_spin_orbit_coupling_eV": 1.86, "spin_orbit_coupling_included": false, "bare_ionisation_energy_eV": 6.29, "bare_electron_affinity_eV": 4.02}, "film": {"formula": "ZnSnO3", "space_group": "R3c", "lattice_lengths_A": [5.268, 5.268, 13.991], "face": "(11-20)", "cells_in_the_ending": 1, "outer_planes_before_relaxing": "O₃, Zn₂Sn₂ at 1.0 Å, O₃ at 1.9 Å, O₃ at 2.8 Å", "on_the_relaxed_bare_face": "each element's outermost atom lies at a depth of 0.0 Å for O, 0.8 Å for Zn and 1.0 Å for Sn", "note": "The lattice lengths are the unstrained crystal's, and the bare levels the strained film's.", "hse06_gap_eV": 3.15, "r2scan_rvv10_gap_without_spin_orbit_coupling_eV": 1.97, "spin_orbit_coupling_included": true, "bare_ionisation_energy_eV": 8.36, "bare_electron_affinity_eV": 5.22}, "fit": "1 cell of ZnSnO₃(11-20) on 2 of AlP(110), with [1-10-1] along [001], in 42.2 Å² and 110 atoms; the film is strained by +3.7% and −4.3% in the plane and +0.0% along its normal", "values": {"valence_offset_eV": -1.62, "conduction_offset_eV": -0.74, "work_of_separation_J_per_m2": 2.19, "shortest_distance_across_A": 1.67, "interface_dipole_eV": 0.46, "alignment": "staggered (type II), with the lower conduction edge in ZnSnO₃ and the higher valence edge in AlP"}, "standard_errors": {}, "definitions": {"valence_offset_eV": "The film's valence edge less the substrate's.", "conduction_offset_eV": "The film's conduction edge less the substrate's.", "work_of_separation_J_per_m2": "The energy to part the interface into two relaxed slabs, with the film still strained.", "shortest_distance_across_A": "The shortest distance between an atom of the substrate and one of the film.", "interface_dipole_eV": "How far joining raises the film's levels against the substrate's, from where a common vacuum level puts them."}, "search": ["the learned potential PET-MAD, with D3's dispersion, relaxed 32 placings, and has a work of separation of 2.14 J/m² for this one", "AlP ends, before relaxing and in one cell of its face, in AlP, AlP at 1.9 Å", "ZnSnO₃ ends, before relaxing and in one cell of its face, in O₃, Zn₂Sn₂ at 1.0 Å, O₃ at 1.9 Å, O₃ at 2.8 Å"], "other_endings": [], "bonding": "shortest distance across 1.67 Å (O–P, the film's atom first); contacts within 1.17 times their covalent radii and 0.7 Å of both atoms' shortest: O–P 2.4 per nm² at 1.67 Å, O–Al 4.7 per nm² at 1.76 Å, Sn–P 2.4 per nm² at 2.85 Å", "structure": {"cell_A": [[0.0, 5.464, 0.0], [-7.727, 0.0, 0.0], [0.0, 0.0, 50.4]], "symbols": "Al P Al P Al P Al P Al P Al P Al P Al P Al P Al P Al P Al P Al P Al P Al P Al P Al P Al P Al P Al P O O O Zn Zn Sn Sn O O O O O O Zn Zn Sn Sn O O O O O O Zn Zn Sn Sn O O O O O O Zn Zn Sn Sn O O O O O O Zn Zn Sn Sn O O O O O O Zn Zn Sn Sn O O O O O O Zn Zn Sn Sn O O O", "substrate_atoms": 40, "positions_from_the_learned_potential_A": [[-1.94, 2.33, 7.41], [-3.87, 1.22, 6.81], [-3.86, 0.0, 8.83], [-1.93, 4.1, 8.92], [-1.93, 2.72, 10.86], [-3.86, 1.34, 10.82], [-3.86, 0.0, 12.77], [-1.93, 4.1, 12.77], [-1.93, 2.73, 14.7], [-3.86, 1.37, 14.7], [-3.86, 0.0, 16.63], [-1.93, 4.1, 16.63], [-1.93, 2.73, 18.56], [-3.86, 1.37, 18.56], [-3.9, 5.45, 20.47], [-1.94, 4.14, 20.45], [-1.92, 2.72, 22.32], [-3.84, 1.39, 22.36], [-3.65, 5.43, 24.19], [-1.93, 3.78, 24.36], [-5.8, 2.33, 7.41], [-0.0, 1.22, 6.81], [-0.0, 0.0, 8.83], [-5.8, 4.1, 8.92], [-5.79, 2.72, 10.86], [-7.73, 1.34, 10.82], [0.0, 0.0, 12.77], [-5.8, 4.1, 12.77], [-5.8, 2.73, 14.7], [0.0, 1.37, 14.7], [0.0, 0.0, 16.63], [-5.8, 4.1, 16.63], [-5.8, 2.73, 18.56], [0.0, 1.37, 18.56], [-7.69, 5.44, 20.46], [-5.8, 4.04, 20.56], [-5.81, 2.7, 22.59], [-0.03, 1.37, 22.34], [-0.25, 0.05, 24.25], [-5.82, 4.46, 24.27], [-6.3, 0.5, 43.59], [-1.52, 4.02, 43.31], [-3.76, 2.44, 43.29], [-3.52, 4.44, 42.59], [-7.59, 4.87, 42.74], [-1.86, 2.23, 42.47], [-5.63, 1.99, 42.54], [-7.66, 2.24, 41.84], [-5.32, 3.93, 41.8], [-2.58, 0.49, 41.61], [-2.61, 3.19, 40.84], [-5.34, 1.23, 40.7], [-7.68, 5.03, 40.71], [-7.43, 1.76, 39.92], [-3.61, 1.74, 39.91], [-5.72, 4.78, 39.97], [-1.84, 4.83, 39.94], [-3.82, 5.07, 39.19], [-1.45, 1.23, 39.09], [-6.45, 3.19, 38.9], [-6.45, 0.46, 38.33], [-1.46, 3.96, 38.14], [-3.81, 2.32, 38.05], [-3.59, 4.5, 37.29], [-7.45, 4.5, 37.31], [-1.85, 2.08, 37.29], [-5.71, 2.08, 37.31], [-7.67, 2.32, 36.55], [-5.33, 3.96, 36.46], [-2.59, 0.46, 36.27], [-2.59, 3.19, 35.7], [-5.33, 1.23, 35.51], [-7.67, 5.05, 35.42], [-7.45, 1.77, 34.65], [-3.59, 1.77, 34.68], [-5.71, 4.81, 34.66], [-1.85, 4.81, 34.67], [-3.81, 5.05, 33.91], [-1.46, 1.23, 33.83], [-6.45, 3.19, 33.64], [-6.45, 0.46, 33.06], [-1.46, 3.96, 32.87], [-3.81, 2.32, 32.79], [-3.59, 4.5, 32.02], [-7.45, 4.5, 32.05], [-1.85, 2.08, 32.03], [-5.71, 2.08, 32.04], [-7.67, 2.32, 31.28], [-5.33, 3.96, 31.19], [-2.57, 0.46, 31.01], [-2.58, 3.19, 30.4], [-5.3, 1.25, 30.27], [-7.71, 5.03, 30.16], [-7.45, 1.86, 29.33], [-3.59, 1.8, 29.39], [-5.73, 4.83, 29.45], [-1.85, 4.82, 29.41], [-3.82, 5.17, 28.71], [-1.52, 1.23, 28.46], [-6.44, 3.26, 28.27], [-6.45, 0.58, 27.99], [-1.46, 3.93, 27.52], [-3.79, 2.61, 27.47], [-3.67, 4.51, 26.92], [-7.48, 4.72, 27.02], [-1.97, 2.01, 26.63], [-5.65, 1.98, 26.58], [-0.46, 0.89, 25.79], [-5.78, 4.19, 25.9], [-3.35, 0.61, 25.81]], "relaxed_positions_A": [[-1.94, 2.33, 7.41], [-3.87, 1.22, 6.81], [-3.86, 0.0, 8.83], [-1.93, 4.1, 8.92], [-1.93, 2.72, 10.86], [-3.86, 1.34, 10.82], [-3.86, 0.0, 12.77], [-1.93, 4.1, 12.77], [-1.93, 2.73, 14.7], [-3.86, 1.37, 14.7], [-3.86, 0.0, 16.63], [-1.93, 4.1, 16.63], [-1.93, 2.73, 18.56], [-3.86, 1.37, 18.56], [-3.9, 5.45, 20.48], [-1.93, 4.14, 20.46], [-1.92, 2.71, 22.33], [-3.84, 1.38, 22.37], [-3.64, 5.43, 24.22], [-1.92, 3.77, 24.4], [-5.8, 2.33, 7.41], [-0.0, 1.22, 6.81], [-0.0, 0.0, 8.83], [-5.8, 4.1, 8.92], [-5.79, 2.72, 10.86], [-7.73, 1.34, 10.82], [0.0, 0.0, 12.77], [-5.8, 4.1, 12.77], [-5.8, 2.73, 14.7], [0.0, 1.37, 14.7], [0.0, 0.0, 16.63], [-5.8, 4.1, 16.63], [-5.8, 2.73, 18.56], [0.0, 1.37, 18.56], [-7.69, 5.44, 20.47], [-5.79, 4.04, 20.57], [-5.81, 2.71, 22.61], [-0.02, 1.37, 22.35], [-0.25, 0.06, 24.27], [-5.82, 4.48, 24.29], [-6.31, 0.51, 43.62], [-1.53, 4.03, 43.34], [-3.77, 2.44, 43.31], [-3.52, 4.44, 42.61], [-7.6, 4.87, 42.76], [-1.87, 2.24, 42.49], [-5.63, 2.0, 42.56], [-7.66, 2.25, 41.86], [-5.33, 3.94, 41.83], [-2.59, 0.5, 41.63], [-2.62, 3.2, 40.86], [-5.34, 1.23, 40.72], [-7.68, 5.04, 40.73], [-7.43, 1.77, 39.94], [-3.61, 1.75, 39.93], [-5.73, 4.79, 39.99], [-1.84, 4.84, 39.96], [-3.82, 5.08, 39.21], [-1.46, 1.24, 39.12], [-6.45, 3.2, 38.93], [-6.45, 0.47, 38.35], [-1.47, 3.97, 38.16], [-3.81, 2.33, 38.08], [-3.59, 4.51, 37.31], [-7.45, 4.51, 37.34], [-1.85, 2.09, 37.32], [-5.71, 2.09, 37.33], [-7.68, 2.33, 36.57], [-5.33, 3.97, 36.48], [-2.59, 0.47, 36.29], [-2.59, 3.2, 35.72], [-5.33, 1.24, 35.53], [-7.68, 5.06, 35.44], [-7.45, 1.78, 34.68], [-3.59, 1.78, 34.7], [-5.71, 4.82, 34.68], [-1.85, 4.82, 34.7], [-3.81, 5.06, 33.94], [-1.47, 1.24, 33.85], [-6.45, 3.2, 33.66], [-6.45, 0.47, 33.09], [-1.47, 3.97, 32.9], [-3.81, 2.33, 32.81], [-3.59, 4.51, 32.04], [-7.45, 4.51, 32.07], [-1.85, 2.09, 32.05], [-5.71, 2.09, 32.06], [-7.68, 2.33, 31.3], [-5.33, 3.97, 31.21], [-2.56, 0.47, 31.04], [-2.58, 3.2, 30.42], [-5.29, 1.26, 30.3], [-7.71, 5.04, 30.19], [-7.46, 1.88, 29.34], [-3.6, 1.82, 29.41], [-5.74, 4.84, 29.47], [-1.85, 4.83, 29.43], [-3.82, 5.18, 28.74], [-1.53, 1.23, 28.49], [-6.44, 3.27, 28.31], [-6.45, 0.6, 28.01], [-1.46, 3.93, 27.55], [-3.8, 2.61, 27.49], [-3.7, 4.52, 26.94], [-7.48, 4.73, 27.04], [-1.98, 2.02, 26.65], [-5.66, 1.99, 26.59], [-0.48, 0.9, 25.81], [-5.78, 4.2, 25.93], [-3.34, 0.62, 25.83]], "largest_force_eV_per_A": 0.051}, "notes_on_the_results": {"warnings": ["The joined cell has rearranged, moving an atom of O in ZnSnO₃ by 1.5 Å, and another search could end elsewhere."]}, "run_times": ["structure search with the learned potential PET-MAD and D3 (110 atoms): 316 s on 16 vCPUs (AMD EPYC).", "r²SCAN+rVV10 potentials and edges of a bulk crystal in our DFT code, 2 runs (2 to 10 atoms): 10 to 12 s each on 16 vCPUs (AMD EPYC).", "HSE06 band edges of a bulk crystal in our DFT code, 2 runs (2 to 10 atoms): 4 to 19 s each on 16 vCPUs (AMD EPYC).", "r²SCAN+rVV10 relaxation of a slab in our DFT code, 3 runs (40 to 110 atoms): 29 to 216 s each on 16 vCPUs (AMD EPYC, Intel Xeon).", "r²SCAN+rVV10 single point of a slab in our DFT code, 3 runs (40 to 110 atoms): 19 to 77 s each on 16 vCPUs (AMD EPYC)."]}